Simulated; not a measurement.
{"material": "F-43m AlSb(110) on Im-3 IrAs₃(110)", "family": "junctions of semiconductors and insulators", "design": {"substrate": "IrAs3", "film": "AlSb", "fit": 1}, "method": "One abrupt interface between two stoichiometric slabs in vacuum, at 0 K, with the film strained to the substrate. Indices are on the axes of each space group's standard setting. Each crystal was relaxed beforehand in r²SCAN+rVV10 in VASP. The learned potential PET-MAD ranked its faces and endings, and with D3 chose the arrangement, and but for magnetic metals and some other magnets set the film's thinning and inner displacements and each slab's far face, which DFT holds as they are. r²SCAN+rVV10 in our DFT code (PAW, 480 eV, dipole correction) relaxed up to 6 Å on each side of the interface, and the same atoms of each slab alone, for up to three pairs of endings. The values are those of the pair with the highest work of separation less the cost of its two cuts, which is the potential's less what the bare slabs gain in DFT. Band edges are those of the unstrained bulk crystals in HSE06, plus any spin–orbit shift from r²SCAN in VASP, lined up by the atoms' potentials in each slab's middle, and followed to the interface along any field there.", "check_against_measurements": {"summary": "The valence offsets were compared with published measurements on 103 pairs, whatever face was measured, and the conduction offsets on 40, many of them derived from measured gaps. They were 0.91 and 0.93 eV off (root mean square). Half of the valence offsets were within 0.38 eV, but 19 missed by over 1 eV, and the worst by 3.9 eV. Sorted afterwards, those with a face that is said to be made neutral by a partly filled plane, or with a warning of a field, did no better than predicting no change, and those with a gap of over 6 eV were about 1.2 eV off. The work and the dipole are unchecked. About a fifth of the library was added after this comparison: most of its magnets, ordered alloys and semimetals, every crystal of over 24 atoms, and those with Pr, Nd or a noble gas.", "properties": {"valence offset": {"bar": "missed, with a mean error in a change of 0.92 eV, against a bar of 0.35 and 1.76 for predicting no change", "least_change_taken_as_resolved": "0.95 eV"}, "conduction offset": {"bar": "missed, with a mean error in a change of 0.70 eV, against a bar of 0.35 and 1.42 for predicting no change", "least_change_taken_as_resolved": "0.95 eV"}}}, "known_limit": "Our DFT code often warns that a k-mesh, which is shifted off Γ, lacks the crystal's symmetry. For 107 bulk crystals with that warning, the HSE06 gaps were within 0.1 eV of VASP's. Its effect on the slabs is untested.", "warnings": ["Nothing tests how far the two crystals would react in time, or whether this interface could be grown. Other faces, endings or oxygen contents can give very different values."], "caution": "Some of these results are doubtful; see the notes after them.", "substrate": {"formula": "IrAs3", "space_group": "Im-3", "lattice_lengths_A": [8.492, 8.492, 8.492], "face": "(110)", "cells_in_the_ending": 1, "outer_planes_before_relaxing": "Ir, As₂ at 0.9 Å, As at 1.2 Å, As₂ at 2.1 Å (the cut goes through a plane of Ir₂, and leaves it partly filled, with Ir)", "on_the_relaxed_bare_face": "each element's outermost atom lies at a depth of 0.0 Å for Ir and 0.5 Å for As", "hse06_gap_eV": 0.73, "r2scan_rvv10_gap_without_spin_orbit_coupling_eV": 0.4, "spin_orbit_coupling_included": true, "bare_ionisation_energy_eV": 4.09, "bare_electron_affinity_eV": 3.36}, "film": {"formula": "AlSb", "space_group": "F-43m", "lattice_lengths_A": [6.165, 6.165, 6.165], "face": "(110)", "cells_in_the_ending": 1, "outer_planes_before_relaxing": "AlSb, AlSb at 2.2 Å", "on_the_relaxed_bare_face": "each element's outermost atom lies at a depth of 0.0 Å for Sb and 0.8 Å for Al", "note": "The lattice lengths are the unstrained crystal's, and the bare levels the strained film's.", "hse06_gap_eV": 1.55, "r2scan_rvv10_gap_without_spin_orbit_coupling_eV": 1.45, "spin_orbit_coupling_included": true, "bare_ionisation_energy_eV": 4.95, "bare_electron_affinity_eV": 3.39}, "fit": "2 cells of AlSb(110) on 1 of IrAs₃(110), with [1-1-2] along [1-1-1], in 51.0 Å² and 108 atoms; the film is strained by −2.6% and −2.6% in the plane and +1.9% along its normal", "values": {"valence_offset_eV": -0.62, "conduction_offset_eV": 0.21, "work_of_separation_J_per_m2": 1.69, "shortest_distance_across_A": 2.5, "interface_dipole_eV": 0.24, "alignment": "straddling (type I), with the lower conduction edge in IrAs₃ and the higher valence edge in IrAs₃"}, "standard_errors": {}, "definitions": {"valence_offset_eV": "The film's valence edge less the substrate's.", "conduction_offset_eV": "The film's conduction edge less the substrate's.", "work_of_separation_J_per_m2": "The energy to part the interface into two relaxed slabs, with the film still strained.", "shortest_distance_across_A": "The shortest distance between an atom of the substrate and one of the film.", "interface_dipole_eV": "How far joining raises the film's levels against the substrate's, from where a common vacuum level puts them."}, "search": ["the learned potential PET-MAD, with D3's dispersion, relaxed 32 placings of 2 pairs of endings, and has a work of separation of 1.78 J/m² for this one", "IrAs₃ ends, before relaxing and in one cell of its face, in Ir, As₂ at 0.9 Å, As at 1.2 Å, As₂ at 2.1 Å (the cut goes through a plane of Ir₂, and leaves it partly filled, with Ir)", "AlSb ends, before relaxing and in one cell of its face, in AlSb, AlSb at 2.2 Å"], "other_endings": ["in the same DFT with IrAs₃ ending in IrAs, As₂ at 0.9 Å, As at 1.8 Å, As₂ at 2.1 Å (the cut goes through a plane of Ir₂As₂, and leaves it partly filled, with IrAs), which ranks 0.46 J/m² behind: valence offset −0.85 eV, conduction offset −0.02 eV, dipole −0.29 eV and work of separation 1.40 J/m², with a bare ionisation energy of 4.39 eV for IrAs₃ and Al–Ir nearest across (its joined cell's furthest atom, of As, moved 1.59 Å; less sure, for next to no gap in the joined cell, states deep in a bare slab's gap and a rearranged joined cell)"], "bonding": "shortest distance across 2.50 Å (Al–Ir, the film's atom first); contacts within 1.17 times their covalent radii and 0.7 Å of both atoms' shortest: Al–Ir 3.9 per nm² at 2.50–2.55 Å, Al–As 5.9 per nm² at 2.56–2.74 Å, Sb–As 3.9 per nm² at 2.63–2.68 Å, Sb–Ir 2.0 per nm² at 2.63 Å", "structure": {"cell_A": [[7.355, 0.0, 0.0], [-2.452, 6.934, 0.0], [0.0, 0.0, 60.48]], "symbols": "Ir As As As As As As Ir Ir As As As As As As Ir Ir As As As As As As Ir Ir As As As As As As Ir Ir As As As As As As Ir Ir As As As As As As Ir Ir As As As As As As Ir Ir As As As As As As Ir Al Sb Al Sb Al Sb Al Sb Al Sb Al Sb Al Sb Al Sb Al Sb Al Sb Al Sb Al Sb Al Sb Al Sb Al Sb Al Sb Al Sb Al Sb Al Sb Al Sb Al Sb Al Sb", "substrate_atoms": 64, "positions_from_the_learned_potential_A": [[3.69, 0.1, 6.65], [2.46, 2.02, 7.16], [4.21, 3.75, 7.23], [0.09, 5.17, 7.48], [4.98, 0.22, 8.55], [6.2, 2.35, 8.48], [-1.4, 6.21, 9.23], [3.73, 5.16, 9.32], [1.21, 1.76, 9.29], [1.5, 4.18, 9.37], [4.82, 3.27, 10.33], [3.38, 1.27, 10.28], [0.05, 5.17, 11.1], [0.03, 1.56, 11.45], [3.46, 6.38, 11.46], [-1.23, 3.47, 12.34], [3.68, 0.0, 12.34], [4.87, 5.38, 13.21], [1.46, 0.55, 13.21], [4.87, 1.76, 13.56], [0.03, 3.67, 14.43], [1.46, 5.68, 14.43], [3.44, 2.76, 15.3], [1.23, 1.73, 15.34], [3.68, 5.2, 15.34], [6.36, 0.7, 15.38], [-0.03, 6.74, 16.26], [-1.46, 4.72, 16.26], [4.94, 1.71, 17.13], [2.49, 5.03, 17.47], [0.99, 2.91, 17.47], [3.68, 0.0, 18.34], [-1.23, 3.47, 18.34], [2.42, 1.91, 19.22], [3.91, 4.02, 19.22], [-0.03, 5.22, 19.56], [4.94, 0.2, 20.43], [6.36, 2.21, 20.43], [-1.46, 6.23, 21.3], [3.68, 5.2, 21.35], [1.23, 1.73, 21.35], [1.46, 4.17, 21.39], [4.87, 3.27, 22.26], [3.44, 1.25, 22.26], [0.03, 5.18, 23.13], [0.03, 1.56, 23.48], [3.44, 6.38, 23.48], [-1.23, 3.47, 24.35], [3.68, 0.0, 24.35], [4.85, 5.38, 25.22], [1.46, 0.55, 25.21], [4.87, 1.76, 25.56], [0.08, 3.65, 26.39], [1.47, 5.67, 26.41], [3.46, 2.78, 27.29], [1.26, 1.72, 27.33], [3.66, 5.21, 27.36], [6.38, 0.72, 27.4], [0.01, 6.74, 28.2], [-1.42, 4.73, 28.13], [4.96, 1.77, 29.11], [2.48, 4.95, 29.59], [1.06, 2.78, 29.56], [-1.09, 3.64, 30.21], [4.12, 2.4, 52.99], [1.86, 1.4, 53.83], [0.89, 2.1, 51.44], [0.84, 4.73, 51.27], [4.53, 2.13, 49.08], [2.04, 1.29, 49.14], [0.87, 2.11, 46.89], [0.83, 4.74, 46.89], [4.55, 2.11, 44.67], [2.06, 1.27, 44.67], [0.87, 2.11, 42.45], [0.83, 4.74, 42.45], [4.55, 2.11, 40.23], [2.06, 1.27, 40.23], [0.87, 2.11, 38.01], [0.83, 4.74, 38.01], [4.54, 2.13, 35.83], [2.07, 1.27, 35.81], [0.87, 2.16, 33.64], [0.7, 4.79, 33.34], [4.58, 2.36, 31.61], [2.17, 1.27, 31.49], [-0.78, 5.87, 52.99], [4.31, 4.87, 53.83], [3.34, 5.56, 51.44], [5.74, 1.27, 51.27], [-0.37, 5.59, 49.08], [4.49, 4.76, 49.14], [3.32, 5.58, 46.89], [5.74, 1.27, 46.89], [-0.36, 5.58, 44.67], [4.51, 4.74, 44.67], [3.32, 5.58, 42.45], [5.74, 1.27, 42.45], [-0.36, 5.58, 40.23], [4.51, 4.74, 40.23], [3.32, 5.58, 38.01], [5.74, 1.27, 38.01], [-0.3, 5.56, 35.71], [4.54, 4.74, 35.82], [3.2, 5.52, 33.68], [5.77, 1.23, 33.68], [0.26, 5.69, 30.58], [4.4, 5.11, 31.34]], "relaxed_positions_A": [[3.69, 0.1, 6.65], [2.46, 2.02, 7.16], [4.21, 3.75, 7.23], [0.09, 5.17, 7.48], [4.98, 0.22, 8.55], [6.2, 2.35, 8.48], [-1.4, 6.21, 9.23], [3.73, 5.16, 9.32], [1.21, 1.76, 9.29], [1.5, 4.18, 9.37], [4.82, 3.27, 10.33], [3.38, 1.27, 10.28], [0.05, 5.17, 11.1], [0.03, 1.56, 11.45], [3.46, 6.38, 11.46], [-1.23, 3.47, 12.34], [3.68, 0.0, 12.34], [4.87, 5.38, 13.21], [1.46, 0.55, 13.21], [4.87, 1.76, 13.56], [0.03, 3.67, 14.43], [1.46, 5.68, 14.43], [3.44, 2.76, 15.3], [1.23, 1.73, 15.34], [3.68, 5.2, 15.34], [6.36, 0.7, 15.38], [-0.03, 6.74, 16.26], [-1.46, 4.72, 16.26], [4.94, 1.71, 17.13], [2.49, 5.03, 17.47], [0.99, 2.91, 17.47], [3.68, 0.0, 18.34], [-1.23, 3.47, 18.34], [2.42, 1.91, 19.22], [3.91, 4.02, 19.22], [-0.03, 5.22, 19.56], [4.94, 0.2, 20.43], [6.36, 2.21, 20.43], [-1.46, 6.23, 21.3], [3.68, 5.2, 21.35], [1.23, 1.73, 21.35], [1.46, 4.17, 21.39], [4.87, 3.27, 22.26], [3.44, 1.25, 22.26], [0.03, 5.18, 23.13], [0.03, 1.56, 23.48], [3.44, 6.38, 23.48], [-1.23, 3.47, 24.35], [3.68, 0.0, 24.35], [4.85, 5.37, 25.23], [1.45, 0.54, 25.22], [4.87, 1.76, 25.57], [0.08, 3.62, 26.4], [1.45, 5.66, 26.44], [3.44, 2.77, 27.31], [1.24, 1.7, 27.35], [3.65, 5.2, 27.37], [6.35, 0.71, 27.42], [-0.01, 6.7, 28.24], [-1.44, 4.71, 28.11], [4.93, 1.77, 29.1], [2.52, 4.95, 29.64], [1.11, 2.78, 29.57], [-1.06, 3.63, 30.19], [4.21, 2.52, 53.04], [1.95, 1.52, 53.87], [0.99, 2.22, 51.48], [0.93, 4.85, 51.32], [4.62, 2.25, 49.13], [2.13, 1.41, 49.18], [0.96, 2.24, 46.94], [0.92, 4.86, 46.94], [4.64, 2.24, 44.72], [2.15, 1.39, 44.72], [0.96, 2.24, 42.5], [0.92, 4.86, 42.5], [4.64, 2.24, 40.28], [2.15, 1.39, 40.28], [0.96, 2.24, 38.05], [0.92, 4.86, 38.05], [4.62, 2.23, 35.86], [2.14, 1.4, 35.84], [0.92, 2.29, 33.67], [0.84, 4.93, 33.45], [4.53, 2.42, 31.58], [2.16, 1.28, 31.53], [-0.69, 5.99, 53.04], [4.41, 4.99, 53.87], [3.44, 5.68, 51.48], [5.84, 1.39, 51.32], [-0.28, 5.72, 49.13], [4.58, 4.88, 49.18], [3.41, 5.7, 46.94], [5.83, 1.39, 46.94], [-0.26, 5.7, 44.72], [4.6, 4.86, 44.72], [3.41, 5.7, 42.5], [5.83, 1.39, 42.5], [-0.26, 5.7, 40.28], [4.6, 4.86, 40.28], [3.41, 5.7, 38.05], [5.83, 1.39, 38.05], [-0.21, 5.7, 35.78], [4.65, 4.86, 35.88], [3.34, 5.64, 33.74], [5.82, 1.36, 33.66], [0.31, 5.64, 30.74], [4.49, 5.14, 31.36]], "largest_force_eV_per_A": 0.057}, "notes_on_the_results": {"warnings": ["Alone, the slab of IrAs₃ has states deep in its gap, as a face that isn't fully reconstructed does. Its bare levels, the dipole and the work may therefore be far from a real surface's, and so may the line-up where the crystals hardly bond.", "The joined cell has next to no gap in r²SCAN, so the offsets depend on how the states there are filled."]}, "run_times": ["structure search with the learned potential PET-MAD and D3 (108 atoms): 220 s on 16 vCPUs (Intel Xeon).", "r²SCAN+rVV10 potentials and edges of a bulk crystal in our DFT code, 2 runs (2 to 16 atoms): 7 to 8 s each on 16 vCPUs (AMD EPYC).", "HSE06 band edges of a bulk crystal in our DFT code, 2 runs (2 to 16 atoms): 15 to 31 s each on 16 vCPUs (AMD EPYC).", "r²SCAN+rVV10 relaxation of a slab in our DFT code, 5 runs (44 to 108 atoms): 29 to 403 s each on 16 vCPUs (AMD EPYC, Intel Xeon).", "r²SCAN+rVV10 single point of a slab in our DFT code, 5 runs (44 to 108 atoms): 38 to 311 s each on 16 vCPUs (AMD EPYC, Intel Xeon)."]}